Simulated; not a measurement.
{"property": "local vibrational modes of a defect", "host": "β-Si₃N₄", "formula": "Si3N4", "defect": "O on a site of N paired with a vacancy of N", "symbol": "O_N–v_N", "charge": "0", "space_group_of_the_host": "P6_3/m", "series": ["Local modes of O on a site of N paired with another defect, in β-Si₃N₄", "Local modes of O_N–v_N in β-Si₃N₄, by charge", "Local modes of O_N–v_N(0) across hosts"], "method": "Every value is calculated by DFT, and not measured, in the plane-wave PAW program VASP 6.6.1, and is in the meta-GGA r²SCAN unless it's under another method's name. The cell has 84 sites, on the lattice of r²SCAN in our DFT code, with one mean-value k-point, a cutoff of 500 eV and the PAW files N_GW_new, O_GW_new and Si. Each run began with a rough one in PBEsol. The form and spin that it starts from were the lowest at this charge in HSE06, in a search of many sites, shapes and spins in our DFT code, on an earlier build, in which this charge is stable for some Fermi levels. That leaves out states whose carrier spreads into the host's bands. Such a search misses a lower form in about 4% of cases. r²SCAN relaxed that start, and moved the light atom (O#1) by ±0.02 Å along three axes. The other force constants began as the perfect supercell's in r²SCAN, with guessed springs for new bonds. Those that a local mode needs were then calculated, by further moves along it, until at least 95% of it lay along calculated moves. That analysis is by our own code. To compare methods, the screened hybrid HSE06 and the GGAs PBEsol and RPBE were each set to relax the defect in that cell, and to move one light atom there along its stiffest axis. All keep that one lattice. Each method's own would change its values. There is no dispersion term, spin–orbit coupling, temperature or zero-point expansion of the lattice.", "lab_check": "For modes of heavier atoms, r²SCAN passed a check against 45 measured lines in semiconductors, with none in an oxide. It found no mode for one. Its harmonic values of the rest were 2.0% off on average and 9% at worst, and its changes between defects in one host were 8% off, with the right sign in 269 of the 270 that were over 3%. HSE06 was about 2% off, and PBEsol and RPBE 3 to 4% too low. Over both H and heavier atoms, 45 isotope shifts were 4.6% off. Most of the measured lines were read in abstracts, reviews and tables, and no mode in a gap of the host's bands was among them.", "known_error": "In 95 defects in oxides, nitrides and other crystals with wide gaps, a cell of about twice this size changed local modes by 0.5% on average and 2.6% at most, but for one that relaxed otherwise. A 2×2×2 k-mesh changed those of about 120 defects by 0.2% on average and 3% at most. Harder PAW files at 950 eV changed 115 defects' modes by 0.5% on average and 7% at most. Moving every atom changed three defects' by at most 0.2%. A mode near a band's edge can count as local in one cell and not in another, and one can be missed if it's weakly localised, above all in a gap, or if it lies mostly on a displaced neighbour. Under 1,000 cm⁻¹ HSE06's values, which come from its forces, are now and then rough. ", "definitions": "A local mode here lies outside the perfect crystal's phonon bands (over 1% above their top, or in a gap and 2.5% clear of them), and has at least 30% of its kinetic energy on the light atoms and their neighbours. The defect's other atoms may have modes of their own, which are given apart, and only where they were calculated and lie over 2% above the bands. The point group is that of the atoms within about 3 Å of the defect, to 0.05 Å. Modes that it makes degenerate are given as one, at their mean, since the cell's shape and its k-points can split them, and can lower the point group too. Wavenumbers are harmonic unless they're called anharmonic, and are for each element's commonest isotope. Whether a mode shows in infrared absorption or Raman scattering isn't calculated. A light atom's force constants and own wavenumbers are with every other atom held, along its three principal axes, and aren't lines of a spectrum. Its quartiles are those of the wavenumbers among which its kinetic energy along that axis is shared once all atoms move. Inside the host's bands these are rough, since they rest mostly on the perfect crystal's force constants, and are no sharp lines. A small v is a vacancy.", "structure_in_r²SCAN": {"shape": "One O lies on a 3-fold site of N, with 2 Si at 1.65 Å. A 3-fold site of N is empty, 3.00 Å from the O. Of the host's other atoms, these have drawn together: Si–Si from 3.00 to 2.32 Å and Si–Si from 3.00 to 2.50 Å.", "point_group": "C1, but within 0.15 Å of Cs", "atoms_Å": {"O#1": "0.000 0.000 0.000", "Si#2": "0.695 -0.358 -1.458", "Si#3": "0.700 -0.354 1.457", "Si#4": "-2.021 1.586 0.006"}, "largest_force_left_eV/Å": 0.006}, "electrons_in_r²SCAN": {"net_spin_μB": 0, "least_gap_within_one_spin_at_the_k_point_eV": 3.15, "energies_of_other_net_spins_above_it_unrelaxed_eV": {"2 μB": 2.69}}, "top_of_the_host's_phonon_bands_in_r²SCAN": "1121 cm⁻¹, from the force constants of a perfect cell of 168 sites. Those lack the long-range field of the longest longitudinal optical waves, which may lie higher, or in a gap. Without that field a gap among the optical bands can also close, and a mode in it then isn't listed.", "local_modes": "In r²SCAN none was found about O#1, whose motion is shared among the host's own modes, or only weakly localised.", "light_atoms_in_r²SCAN": [{"atom": "O#1", "neighbours_Å": {"Si#2": 1.654, "Si#3": 1.655}, "angle_between_them_°": 124, "principal_axes": [{"axis": "0.00 0.00 1.00", "force_constant_eV/Å²": 40.4, "own_wavenumber_cm⁻¹": 829, "quartiles_cm⁻¹": [600, 910, 940]}, {"axis": "0.87 -0.48 0.00", "force_constant_eV/Å²": 17.4, "own_wavenumber_cm⁻¹": 543, "quartiles_cm⁻¹": [380, 510, 690]}, {"axis": "0.48 0.87 0.00", "force_constant_eV/Å²": 7.28, "own_wavenumber_cm⁻¹": 352, "quartiles_cm⁻¹": [260, 320, 380]}]}], "own_wavenumber_of_O#1_along_its_stiffest_axis": {"by_method_cm⁻¹": {"r²SCAN": 829, "HSE06": 833, "PBEsol": 800, "RPBE": 796}, "methods'_range_as_%_of_their_mean": 4.6}, "bonds_by_method_Å": {"mean from O#1 to Si#2 and Si#3": {"r²SCAN": 1.655, "HSE06": 1.653, "PBEsol": 1.666, "RPBE": 1.669}}, "host_crystal": {"primitive_cell_Å": ["0.0000 0.0000 -2.9061", "3.8027 -6.5865 0.0000", "-7.6055 0.0000 0.0000"], "supercell_matrices": {"84 sites": [[2, 1, 0], [2, -1, -1], [-2, 0, -1]]}}, "run_times": ["r²SCAN relaxation, force constants and local modes, in VASP, in the small cell (83 atoms): 802 s on 16 vCPUs (AMD EPYC).", "HSE06 relaxation and displacements, in VASP, in the small cell (83 atoms): 647 s on 16 vCPUs (Intel Xeon).", "PBEsol relaxation and displacements, in VASP, in the small cell (83 atoms): 213 s on 16 vCPUs (Intel Xeon).", "RPBE relaxation and displacements, in VASP, in the small cell (83 atoms): 233 s on 16 vCPUs (Intel Xeon).", "r²SCAN single point at another spin, in VASP, in the small cell (83 atoms): 131 s on 16 vCPUs (AMD EPYC)."]}